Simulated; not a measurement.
{"material": "Pnma NiGe(101) on R-3m RbLuS₂(0001)", "family": "metals on semiconductors and insulators", "design": {"substrate": "RbLuS2", "film": "NiGe", "fit": 1}, "method": "One abrupt interface between two stoichiometric slabs in vacuum, at 0 K, with the film strained to the substrate. Indices are on the axes of each space group's standard setting. Each crystal was relaxed beforehand in r²SCAN+rVV10 in VASP. The learned potential PET-MAD ranked its faces and endings, and with D3 chose the arrangement, and but for magnetic metals and some other magnets set the film's thinning and inner displacements and each slab's far face, which DFT holds as they are. r²SCAN+rVV10 in our DFT code (PAW, 480 eV, dipole correction) relaxed up to 6 Å on each side of the interface, and the same atoms of each slab alone, for up to three pairs of endings. The values are those of the pair with the highest work of separation less the cost of its two cuts, which is the potential's less what the bare slabs gain in DFT. Band edges are those of the unstrained bulk crystals in HSE06, plus any spin–orbit shift from r²SCAN in VASP, lined up by the atoms' potentials in each slab's middle, and followed to the interface along any field there.", "check_against_measurements": {"summary": "The barriers were compared with published measurements on 249 pairs, whatever face was measured and with a pair's two barriers related by its measured gap, and were 0.45 eV off for electrons and 0.53 for holes (root mean square), with the largest misses on wide gaps. Their differences between two substrates under one metal beat predicting none, though for electrons only narrowly without the gaps of over 5 eV, but those between two metals on one substrate didn't: they were 0.44 eV off against 0.38, though 70% of those measured at 0.2 eV or more had the right sign. The works were compared with those of 62 pairs, mostly from liquid drops on ceramics or glass and then raised by 28% (the median by which the solid metals' calculated surface energies exceed their liquids' measured surface tensions), and were 0.76 J/m² too high on average, most of all on nitrides, SiC and diamond, and their differences were worse than predicting none (1.04 against 0.54 J/m²). The dipole is unchecked. Where two metals' barriers were calculated to differ by 0.65 eV or more, the measured difference was typically a third of that, so a ranking of metals is the calculation's, and may not hold in real contacts. The 25 electron barriers that were calculated at 0.6 eV or less, with 1.5 eV or more for holes, were 0.5 eV too low on average. About a fifth of the library was added after this comparison: most of its magnets, ordered alloys and semimetals, every crystal of over 24 atoms, and those with Pr, Nd or a noble gas. Eleven electron barriers with those metals, seven of them Cr's, were then 0.77 eV off, or 0.43 without Cr on BN, which was 2.2 eV too low. Three more were stopped unfinished.", "properties": {"electron barrier": {"bar": "missed, with an error in a change of substrate of 0.63 eV, against a bar of 0.40 and 1.31 for predicting no change", "least_change_taken_as_resolved": "0.65 eV"}, "hole barrier": {"bar": "missed, with an error in a change of substrate of 0.80 eV, against a bar of 0.40 and 1.71 for predicting no change", "least_change_taken_as_resolved": "0.8 eV"}}, "failed": {"a barrier's change between two metals on one substrate": "an error of 0.44 eV, against a bar of 0.40 and 0.38 for predicting no change", "work of separation": "an error in a change of 1.04 J/m², against a bar of 0.45 and 0.54 for predicting no change"}}, "known_limit": "Against measurements of liquid metals on crystals with a gap, this method's works of separation did worse than predicting no change. They are those of ideal, clean faces, and can be many times the measured ones, above all on diamond, SiC and nitrides. Where our DFT code holds a lanthanide's 4f shell in the core, it uses pslibrary's PAW files with an added f projector. That projector was set by agreement with VASP, so a repeat in VASP isn't wholly independent.", "warnings": ["The 4f electrons of Lu are held in the core, as for a trivalent atom, by pslibrary's PAW files with an added f projector that was set by agreement with VASP.", "Nothing tests how far the two crystals would react in time, or whether this interface could be grown. Other faces, endings or oxygen contents can give very different values."], "caution": "Some of these results are doubtful; see the notes after them.", "substrate": {"formula": "RbLuS2", "space_group": "R-3m", "lattice_lengths_A": [3.949, 3.949, 22.801], "face": "(0001)", "cells_in_the_ending": 2, "outer_planes_before_relaxing": "Rb, S₂ at 2.4 Å", "on_the_relaxed_bare_face": "each element's outermost atom lies at a depth of 0.0 Å for Rb, 2.0 Å for S and 3.5 Å for Lu", "hse06_gap_eV": 3.23, "r2scan_rvv10_gap_without_spin_orbit_coupling_eV": 2.69, "spin_orbit_coupling_included": true, "bare_ionisation_energy_eV": 1.85, "bare_electron_affinity_eV": -1.38}, "film": {"formula": "NiGe", "space_group": "Pnma", "lattice_lengths_A": [5.315, 3.426, 5.777], "face": "(101)", "cells_in_the_ending": 1, "outer_planes_before_relaxing": "Ge, Ni₂Ge at 0.8 Å, Ni₂Ge at 2.3 Å", "on_the_relaxed_bare_face": "each element's outermost atom lies at a depth of 0.0 Å for Ge and 0.8 Å for Ni", "note": "The lattice lengths are the unstrained crystal's, and the bare levels the strained film's.", "bare_work_function_eV": 4.99}, "fit": "2 cells of NiGe(101) on 4 of RbLuS₂(0001), with [010] along [1-100], in 54.0 Å² and 96 atoms; the film is strained by +0.6% and −0.2% in the plane and +0.1% along its normal", "values": {"electron_barrier_eV": 3.0, "hole_barrier_eV": 0.23, "work_of_separation_J_per_m2": 0.43, "shortest_distance_across_A": 3.49, "interface_dipole_eV": 3.37}, "standard_errors": {"electron_barrier_eV": 0.2, "hole_barrier_eV": 0.2, "interface_dipole_eV": 0.2}, "definitions": {"electron_barrier_eV": "The substrate's conduction edge less the Fermi level.", "hole_barrier_eV": "The Fermi level less the substrate's valence edge.", "work_of_separation_J_per_m2": "The energy to part the interface into two relaxed slabs, with the film still strained.", "shortest_distance_across_A": "The shortest distance between an atom of the substrate and one of the film.", "interface_dipole_eV": "How far joining raises the film's levels against the substrate's, from where a common vacuum level puts them.", "standard_errors": "Rough allowances for tied endings, a field in a slab, charge in r²SCAN's bands or a semimetal's gap on the k-mesh. They aren't statistical, and leave out the method's own error."}, "search": ["the learned potential PET-MAD, with D3's dispersion, relaxed 32 placings of 2 pairs of endings, and has a work of separation of 0.61 J/m² for this one", "RbLuS₂(0001) is made neutral by a partly filled outer plane, and ends, before relaxing and in 2 cells of its face, in Rb, S₂ at 2.4 Å", "NiGe ends, before relaxing and in one cell of its face, in Ge, Ni₂Ge at 0.8 Å, Ni₂Ge at 2.3 Å"], "other_endings": ["in the same DFT with NiGe ending in Ni₂Ge, Ge at 0.8 Å, Ge at 1.6 Å, Ni₂Ge at 2.4 Å, which ranks 0.15 J/m² behind: electron barrier 3.00 eV, hole barrier 0.23 eV, dipole +3.11 eV and work of separation 0.39 J/m², with a bare work function of 4.74 eV for NiGe and Ni–Rb nearest across (its joined cell's furthest atom, of Rb, moved 0.25 Å; less sure, for charge in r²SCAN's own bands and states deep in a bare slab's gap)"], "bonding": "shortest distance across 3.49 Å (Ni–Rb, the film's atom first); contacts within 1.17 times their covalent radii and 0.7 Å of both atoms' shortest: Ni–Rb 5.6 per nm² at 3.49–3.92 Å, Ge–Rb 11.1 per nm² at 3.77–3.94 Å", "structure": {"cell_A": [[-5.923, -3.42, 0.0], [3.949, -6.839, 0.0], [0.0, 0.0, 50.4]], "symbols": "Rb S S Lu Lu S S Rb Rb S S Lu Lu S S Rb Rb S S Lu Lu S S Rb Rb S S Lu Lu S S Rb Rb S S Lu Lu S S Rb Rb S S Lu Lu S S Rb Ge Ge Ni Ni Ni Ni Ge Ge Ge Ge Ni Ni Ni Ni Ge Ge Ge Ge Ni Ni Ni Ni Ge Ge Ge Ge Ni Ni Ni Ni Ge Ge Ge Ge Ni Ni Ni Ni Ge Ge Ge Ge Ni Ni Ni Ni Ge Ge", "substrate_atoms": 48, "positions_from_the_learned_potential_A": [[-2.0, -3.43, 7.33], [-3.96, -4.56, 9.41], [1.97, -7.98, 9.4], [0.01, -2.28, 10.84], [-0.02, -9.13, 10.86], [-1.97, -3.42, 12.31], [3.94, -6.84, 12.31], [-1.97, -1.14, 14.63], [-3.95, -4.56, 14.63], [-3.95, -2.28, 16.99], [0.0, -2.28, 16.99], [-5.92, -3.42, 18.43], [-1.97, -3.42, 18.43], [-1.97, -1.14, 19.87], [-3.95, -4.56, 19.87], [-0.0, -2.28, 22.23], [-3.95, -2.28, 22.23], [-1.98, -3.43, 24.47], [-5.92, -3.42, 24.48], [-3.96, -4.58, 25.99], [-1.96, -1.15, 25.97], [-0.0, -2.29, 27.37], [-3.94, -2.29, 27.39], [-1.92, -3.46, 29.65], [-0.02, -6.85, 7.33], [-1.98, -7.98, 9.41], [-0.0, -4.56, 9.4], [1.98, -5.69, 10.84], [-2.0, -5.71, 10.86], [0.0, -6.84, 12.31], [1.96, -3.42, 12.31], [-0.0, -4.56, 14.63], [-1.97, -7.98, 14.63], [-1.97, -5.7, 16.99], [1.97, -5.7, 16.99], [-3.95, -6.84, 18.43], [-0.0, -6.84, 18.43], [-0.0, -4.56, 19.87], [-1.97, -7.98, 19.87], [1.97, -5.7, 22.23], [-1.97, -5.7, 22.23], [-0.01, -6.85, 24.47], [-3.94, -6.84, 24.47], [-1.99, -8.0, 25.99], [0.01, -4.56, 25.96], [1.97, -5.7, 27.36], [-1.98, -5.7, 27.37], [-0.02, -6.83, 29.56], [-2.49, -9.3, 43.07], [-4.76, -5.34, 42.48], [-1.17, -1.32, 42.33], [-3.6, -7.37, 42.16], [0.01, -3.35, 40.87], [-2.42, -9.4, 40.73], [1.18, -5.38, 40.73], [-1.15, -1.34, 40.04], [-4.54, -5.72, 39.22], [-2.94, -8.51, 38.53], [0.68, -4.5, 38.45], [-5.72, -3.68, 38.39], [1.79, -6.44, 36.92], [-4.6, -5.63, 36.88], [-0.99, -1.62, 36.8], [0.61, -4.4, 36.11], [-2.78, -8.78, 35.28], [-5.11, -4.74, 34.59], [2.44, -7.57, 34.59], [-3.93, -6.78, 34.46], [-0.33, -2.75, 33.17], [-2.79, -8.79, 33.0], [0.82, -4.76, 32.82], [2.54, -7.63, 32.26], [0.47, -7.59, 43.07], [-1.8, -3.63, 42.48], [-4.13, -3.03, 42.33], [-0.63, -5.66, 42.16], [-2.95, -5.06, 40.87], [0.54, -7.69, 40.73], [-1.78, -7.09, 40.73], [-4.11, -3.05, 40.04], [-1.58, -4.01, 39.22], [0.03, -6.8, 38.53], [-2.28, -6.21, 38.45], [-2.76, -1.97, 38.39], [-1.17, -8.15, 36.92], [-1.64, -3.91, 36.87], [-3.95, -3.33, 36.79], [-2.35, -6.11, 36.12], [0.18, -7.07, 35.28], [-2.16, -3.02, 34.57], [-0.52, -9.28, 34.58], [-0.98, -5.06, 34.47], [-3.3, -4.47, 33.16], [0.21, -7.09, 33.01], [-2.12, -6.48, 32.82], [-0.54, -9.41, 32.26]], "relaxed_positions_A": [[-2.0, -3.43, 7.33], [-3.96, -4.56, 9.41], [1.97, -7.98, 9.4], [0.01, -2.28, 10.84], [-0.02, -9.13, 10.86], [-1.97, -3.42, 12.31], [3.94, -6.84, 12.31], [-1.97, -1.14, 14.63], [-3.95, -4.56, 14.63], [-3.95, -2.28, 16.99], [0.0, -2.28, 16.99], [-5.92, -3.42, 18.43], [-1.97, -3.42, 18.43], [-1.97, -1.14, 19.87], [-3.95, -4.56, 19.87], [0.0, -2.28, 22.23], [-3.95, -2.28, 22.23], [-1.98, -3.43, 24.56], [-5.91, -3.42, 24.56], [-3.96, -4.58, 26.04], [-1.96, -1.14, 26.01], [-0.0, -2.29, 27.42], [-3.94, -2.3, 27.43], [-1.94, -3.47, 29.67], [-0.02, -6.85, 7.33], [-1.98, -7.98, 9.41], [-0.0, -4.56, 9.4], [1.98, -5.69, 10.84], [-2.0, -5.71, 10.86], [0.0, -6.84, 12.31], [1.96, -3.42, 12.31], [0.0, -4.56, 14.63], [-1.97, -7.98, 14.63], [-1.97, -5.7, 16.99], [1.97, -5.7, 16.99], [-3.95, -6.84, 18.43], [0.0, -6.84, 18.43], [0.0, -4.56, 19.87], [-1.97, -7.98, 19.87], [1.97, -5.7, 22.23], [-1.97, -5.7, 22.23], [-0.0, -6.85, 24.56], [-3.94, -6.84, 24.56], [-1.98, -8.0, 26.03], [0.02, -4.56, 26.0], [1.98, -5.7, 27.41], [-1.97, -5.7, 27.41], [-0.0, -6.83, 29.57], [-2.52, -9.25, 43.08], [-4.79, -5.3, 42.49], [-1.19, -1.27, 42.34], [-3.62, -7.32, 42.17], [-0.02, -3.3, 40.88], [-2.45, -9.36, 40.75], [1.15, -5.34, 40.74], [-1.18, -1.3, 40.05], [-4.57, -5.68, 39.23], [-2.96, -8.46, 38.54], [0.65, -4.46, 38.46], [-5.75, -3.64, 38.4], [1.79, -6.44, 36.95], [-4.6, -5.63, 36.92], [-0.99, -1.62, 36.82], [0.61, -4.4, 36.12], [-2.79, -8.77, 35.32], [-5.11, -4.75, 34.61], [2.44, -7.57, 34.63], [-3.94, -6.78, 34.46], [-0.32, -2.76, 33.17], [-2.79, -8.81, 33.04], [0.82, -4.78, 32.83], [2.56, -7.63, 32.29], [0.44, -7.54, 43.08], [-1.83, -3.59, 42.49], [-4.16, -2.98, 42.34], [-0.66, -5.61, 42.17], [-2.98, -5.01, 40.88], [0.51, -7.65, 40.75], [-1.81, -7.05, 40.74], [-4.14, -3.01, 40.05], [-1.61, -3.97, 39.23], [-0.0, -6.75, 38.54], [-2.31, -6.17, 38.46], [-2.79, -1.93, 38.4], [-1.17, -8.15, 36.95], [-1.64, -3.91, 36.92], [-3.95, -3.33, 36.82], [-2.35, -6.1, 36.12], [0.18, -7.06, 35.32], [-2.15, -3.04, 34.58], [-0.52, -9.28, 34.63], [-0.99, -5.06, 34.46], [-3.3, -4.48, 33.17], [0.22, -7.11, 33.04], [-2.12, -6.5, 32.83], [-0.54, -9.4, 32.29]], "largest_force_eV_per_A": 0.013}, "notes_on_the_results": {"warnings": ["Alone, the slab of RbLuS₂ has states deep in its gap, as a face that isn't fully reconstructed does. Its bare levels, the dipole and the work may therefore be far from a real surface's, and so may the line-up where the crystals hardly bond.", "The Fermi level has reached r²SCAN's own valence band, whose carriers hold it back, so the barriers are less sure. The edges are read just behind the relaxed atoms."]}, "run_times": ["structure search with the learned potential PET-MAD and D3 (96 atoms): 172 s on 16 vCPUs (AMD EPYC).", "r²SCAN+rVV10 potentials and edges of a bulk crystal in our DFT code (4 atoms): 9 s on 16 vCPUs (AMD EPYC).", "HSE06 band edges of a bulk crystal in our DFT code (4 atoms): 22 s on 16 vCPUs (AMD EPYC).", "r²SCAN+rVV10 relaxation of a slab in our DFT code, 3 runs (48 to 96 atoms): 68 to 1,273 s each on 16 vCPUs (AMD EPYC).", "r²SCAN+rVV10 single point of a slab in our DFT code, 3 runs (48 to 96 atoms): 184 to 2,289 s each on 16 vCPUs (AMD EPYC).", "r²SCAN+rVV10 relaxation of a slab in our DFT code, 2 runs (48 atoms): 40 to 60 s each on 16 vCPUs (AMD EPYC).", "r²SCAN+rVV10 single point of a slab in our DFT code, 2 runs (48 atoms): 69 to 92 s each on 16 vCPUs (AMD EPYC)."]}